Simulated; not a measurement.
{"film": "amorphous InGaZnO₄ of low density (5.24 g/cm³)", "defect": "an added H₂ molecule", "series": "H₂ molecules in amorphous InGaZnO₄ of low density (5.24 g/cm³), from site to site", "method": "Plane-wave PAW DFT in our DFT code, at the one k-point (¼, ¼, ¼) and at the film's own fixed lattice. r²SCAN found the structures, with the middle of a smooth cutoff at 330 eV in the searches and then at 540 eV. HSE06, DD-PBE0 and HISS are single points at those structures, at 510 eV. DD-PBE0 has 1/ε∞ = 0.307 of exact exchange, by the film's calculated ε∞, and HISS is a double range-separated hybrid. An even number of electrons was relaxed without spin, and then tested for a lower magnetic state in r²SCAN, but in the hybrids only at saddles with a narrow gap. \"HSE06, relaxed\" is no single point, but has each structure converged again in HSE06. At each charge DFT relaxed starting structures about the site, and for a full shell that stayed there a learned potential proposed more. The lowest form at the site was taken, which needn't be the lowest in the cell. Where hops were searched, it then settled, step by step, into any lower minimum that it reaches with its electrons kept, either over less than 0.2 eV or, if that minimum is no hop away, by a way no higher than its lowest hop. Values are for the settled form unless they say otherwise. Only intact H₂ was searched, and a split pair may lie lower. Its turning is treated as a harmonic vibration, which is crude in a wide void. A hop moves an O or H by over 1.5 Å to another site, or changes what an H is bonded to. It keeps any trapped electrons at every minimum and saddle on its way, and in r²SCAN has a barrier back of at least 0.15 eV. Its barrier is r²SCAN's highest saddle over the start, with no zero-point energy or correction for images. Where it has several, those within 0.1 eV of that one were tested too, and some lower ones, as where its prefactor is large. Its rate adds the waiting time over any of them that lengthens the wait by a quarter or more in some method. An untested one may still be the slowest. A rate is along that one way, and counts no time in any minimum but the start. A hop's end may fall further. A single hop may be undone, so these aren't the activation energies of diffusion. Climbing-image nudged elastic bands (NEBs) ran towards the likeliest neighbouring minima. A saddle was sought at each hump, and any that converged was relaxed down both sides, until saddles, or NEBs with no hump, joined the two ends, or a few rounds had run. The lowest hops found are given, with each sort of end in turn. Rates are from harmonic transition-state theory with quantum modes and no thermal expansion, times Skodje and Truhlar's tunnelling factor for a parabolic barrier. A prefactor is one saddle's rate divided by exp(−barrier/kT), so it includes the zero-point energy, which the barrier leaves out. Every method's rate has r²SCAN's prefactor, in which any other mode within 15 cm⁻¹ of zero counts as 15. The modes are the whole cell's, at the lower cutoff. Structures and charges are r²SCAN's. In, Ga and Zn count as bonded to O within 2.65, 2.35 and 2.5 Å, and to H within 2.45, 2.2 and 2.25. A bond to O is broken or made if it passes that by 0.15 Å on both sides. Coordinates are in Å from the O, the vacant site, the H or the middle of two H.", "film's_making": "The film is modelled by 8 cubic, periodic and stoichiometric cells of 168 atoms, with no surface and no hydrogen of their own. A learned potential cooled each from a melt, at 10 K/ps from 1,900 to 700 K, in a swollen box that it then released, which left it less dense, with wider voids. r²SCAN relaxed the cells to zero pressure, though a cube keeps a shear stress of about 1 GPa, and aged them: it put a vacancy (neutral, and +2) or a proton at each O, or a hydride beside each metal atom, relaxed, undid that and relaxed again, and kept any form that was over 0.04 eV lower with no O–O or metal–metal bond. A wider search can still find lower ones. A sputtered or ALD film isn't made so, and its structure may differ.", "known_errors": "At 34 sites r²SCAN's search was repeated with twice the effort and another seed. Of their 50 lowest barriers, 37 stayed within 0.05 eV. The rest moved by a median of 24%, and three several-fold, mostly as the defect began in another form. At the full cutoff and with opposite finite differences, 12 hops' r²SCAN prefactors moved by 0.08 of a decade (root mean square; 20%), but the harmonic approximation itself wasn't tested. Converged again in cells eight times as large, in r²SCAN at the lower cutoff, 61 barriers moved by 0.10 eV (root mean square; 12% of their mean), and most where the defect rearranges the film widely. Nine more had saddles whose filled level lay over r²SCAN's conduction edge or within 0.3 eV of it, and at least four of those ionised. Even with their electrons kept at the defect, the nine fell by 25% on average (17% in HSE06 at those structures), and two by over 75%. At the same structures, 31 r²SCAN barriers differed in VASP by 0.05 eV (root mean square; 6%). Against the RPA at the same structures, 36 barriers of defects with H were on average 12% lower in r²SCAN, and 7 to 8% in HSE06 and DD-PBE0, while HISS's scattered by 12%. For 24 of bare vacancies, the root mean square difference was 5% in HSE06 and DD-PBE0, 10% in r²SCAN and 14% in HISS.", "lab_check": "We found no measured barrier or rate that is known to be this defect's, so these values are unchecked. Models of films' anneals and transistors' drift that were built on like calculations have missed their tests against measurements.", "cell": {"atoms": "In24 Ga24 Zn24 O96", "side_Å": 13.43, "film's_density_g/cm³": 5.24}, "site": "cell 1, site 143, an O that was chosen beside its cell's widest void", "charges": [{"charge": "0", "start": {"hydrogen_is": "H₂", "hydrogen": [{"nearest_O_Å": 3.251, "other_H_Å": 0.747, "Bader_charge_e": -0.02}, {"nearest_O_Å": 2.789, "other_H_Å": 0.747, "Bader_charge_e": 0.02}]}, "search": "99 relaxations at neighbouring places, 66 NEBs and 67 saddles", "hops": [{"hop": "from H₂ to one H on metal and a hydroxyl", "saddles_on_the_way": 1, "H_moves_Å": [3.85, 5.0], "film's_change": {"furthest_move": "In by 1.26 Å", "move_over_0.5_Å": "1 In", "bonds_broken": "2 In–O"}, "saddle": {"its_unstable_mode_moves_most": "In", "hydrogen": [{"nearest_O_Å": 2.376, "its_metals": "In at 2.07 Å (4 O)", "other_H_Å": 0.833, "Bader_charge_e": -0.3}, {"nearest_O_Å": 1.548, "other_H_Å": 0.833, "Bader_charge_e": 0.3}], "atoms_within_3.5_Å_of_the_moving_H_xyz": "H 0.00 0.00 0.00; H 0.03 -0.77 0.31; O 0.16 1.40 -0.65; In -1.22 -2.32 0.88; In -0.74 1.02 -2.53; O -2.46 1.13 -1.32; O 0.84 -0.29 -2.91; Zn -0.93 2.89 -0.20; In 2.05 2.26 -0.49; O 2.62 -1.61 -0.60; O -1.39 -1.40 2.72; O -2.82 -1.86 -0.21; O 2.24 2.09 1.59; Ga 2.13 -1.47 -2.34", "imaginary_wavenumber_cm⁻¹": 199}, "end": {"hydrogen_is": "one H on metal and a hydroxyl", "hydrogen": [{"nearest_O_Å": 2.408, "its_metals": "In at 1.72 Å (3 O)", "other_H_Å": 1.438, "Bader_charge_e": -0.36}, {"nearest_O_Å": 0.988, "next_O_Å": 2.73, "between_those_O_Å": 2.72, "nearest_O's_metals": "Zn at 1.96 Å (4 O), In at 2.15 Å (5 O), In at 2.19 Å (5 O)", "other_H_Å": 1.438, "Bader_charge_e": 0.58}]}, "end_over_the_start_eV": {"r²SCAN": -0.65, "HSE06": -0.71, "DD-PBE0": -0.71, "HISS": -0.74, "HSE06, relaxed": -0.7}, "barrier_eV": {"r²SCAN": 0.25, "HSE06": 0.32, "DD-PBE0": 0.37, "HISS": 0.41, "HSE06, relaxed": 0.32}, "barrier's_range_across_methods": {"eV": 0.16, "percent_of_their_mean": 49}, "zero-point_change_eV": 0.03, "rates": {"100 °C": {"prefactor_THz": 0.043, "log10_of_the_rate_per_second": {"r²SCAN": 7.3, "HSE06": 6.3, "DD-PBE0": 5.7, "HISS": 5.1, "HSE06, relaxed": 6.3}, "range_in_decades": 2.2, "H's_rate_over_D's": 1.4}, "250 °C": {"prefactor_THz": 0.033, "log10_of_the_rate_per_second": {"r²SCAN": 8.1, "HSE06": 7.4, "DD-PBE0": 7.0, "HISS": 6.5, "HSE06, relaxed": 7.4}, "range_in_decades": 1.6, "H's_rate_over_D's": 1.5}, "400 °C": {"prefactor_THz": 0.027, "log10_of_the_rate_per_second": {"r²SCAN": 8.6, "HSE06": 8.0, "DD-PBE0": 7.7, "HISS": 7.3, "HSE06, relaxed": 8.0}, "range_in_decades": 1.2, "H's_rate_over_D's": 1.5}}}, {"hop": "from H₂ to one H on metal and a hydroxyl", "saddles_on_the_way": 1, "H_moves_Å": [4.62, 4.52], "film's_change": {"furthest_move": "In by 1.36 Å", "move_over_0.5_Å": "1 In", "bonds_broken": "2 In–O"}, "saddle": {"its_unstable_mode_moves_most": "H", "hydrogen": [{"nearest_O_Å": 1.591, "its_metals": "In at 2.42 Å (3 O)", "other_H_Å": 0.834, "Bader_charge_e": 0.27}, {"nearest_O_Å": 2.422, "its_metals": "In at 2.01 Å (3 O)", "other_H_Å": 0.834, "Bader_charge_e": -0.23}], "atoms_within_3.5_Å_of_the_moving_H_xyz": "H 0.00 0.00 0.00; H -0.66 0.39 0.32; O 1.29 -0.61 -0.70; In -2.17 -0.90 0.58; Zn 0.75 -2.45 -0.08; Ga 0.89 -0.46 -2.49; O -1.09 -2.60 0.31; O -1.08 2.51 -0.84; O -0.40 0.72 -3.02; In 3.08 -0.76 0.46; O 1.83 -2.23 1.50; In 0.80 3.31 -0.65; O 2.33 2.11 -1.48", "imaginary_wavenumber_cm⁻¹": 334}, "end": {"hydrogen_is": "one H on metal and a hydroxyl", "hydrogen": [{"nearest_O_Å": 0.981, "next_O_Å": 2.83, "between_those_O_Å": 2.95, "nearest_O's_metals": "Ga at 1.92 Å (4 O), Zn at 2.18 Å (4 O), In at 2.25 Å (6 O)", "other_H_Å": 1.681, "Bader_charge_e": 0.59}, {"nearest_O_Å": 2.453, "its_metals": "In at 1.72 Å (3 O)", "other_H_Å": 1.681, "Bader_charge_e": -0.33}]}, "end_over_the_start_eV": {"r²SCAN": -0.23, "HSE06": -0.28, "DD-PBE0": -0.28, "HISS": -0.31, "HSE06, relaxed": -0.28}, "barrier_eV": {"r²SCAN": 0.46, "HSE06": 0.53, "DD-PBE0": 0.57, "HISS": 0.59, "HSE06, relaxed": 0.53}, "barrier's_range_across_methods": {"eV": 0.13, "percent_of_their_mean": 24}, "zero-point_change_eV": 0.03, "rates": {"100 °C": {"prefactor_THz": 0.082, "log10_of_the_rate_per_second": {"r²SCAN": 4.7, "HSE06": 3.8, "DD-PBE0": 3.2, "HISS": 3.0, "HSE06, relaxed": 3.7}, "range_in_decades": 1.7, "H's_rate_over_D's": 1.4}, "250 °C": {"prefactor_THz": 0.069, "log10_of_the_rate_per_second": {"r²SCAN": 6.4, "HSE06": 5.8, "DD-PBE0": 5.4, "HISS": 5.2, "HSE06, relaxed": 5.7}, "range_in_decades": 1.2, "H's_rate_over_D's": 1.5}, "400 °C": {"prefactor_THz": 0.059, "log10_of_the_rate_per_second": {"r²SCAN": 7.3, "HSE06": 6.8, "DD-PBE0": 6.5, "HISS": 6.4, "HSE06, relaxed": 6.8}, "range_in_decades": 1.0, "H's_rate_over_D's": 1.5}}}, {"hop": "H₂ moves to another place", "saddles_on_the_way": 1, "H_moves_Å": [4.42, 4.16], "film's_change": {"furthest_move": "O by 0.36 Å"}, "saddle": {"its_unstable_mode_moves_most": "H", "hydrogen": [{"nearest_O_Å": 2.055, "its_metals": "Zn at 2.21 Å (4 O)", "other_H_Å": 0.749, "Bader_charge_e": 0.04}, {"nearest_O_Å": 2.097, "its_metals": "Zn at 2.11 Å (4 O)", "other_H_Å": 0.749, "Bader_charge_e": -0.04}], "atoms_within_3.5_Å_of_the_moving_H_xyz": "H 0.00 0.00 0.00; H -0.11 0.50 -0.54; O -1.01 -1.76 0.52; Zn -2.08 -0.02 0.31; Zn 2.05 1.14 0.02; O 2.18 -0.86 -0.22; Zn 1.08 -2.08 0.76; O 1.02 2.06 -1.27; O -2.02 1.67 -0.78; O 2.16 1.08 1.90; O -2.30 1.08 1.99; In -0.49 3.24 -0.48", "imaginary_wavenumber_cm⁻¹": 309}, "end": {"hydrogen_is": "H₂", "hydrogen": [{"nearest_O_Å": 2.476, "other_H_Å": 0.746, "Bader_charge_e": -0.04}, {"nearest_O_Å": 2.252, "other_H_Å": 0.746, "Bader_charge_e": 0.02}]}, "end_over_the_start_eV": {"r²SCAN": 0.4, "HSE06": 0.49, "DD-PBE0": 0.49, "HISS": 0.5, "HSE06, relaxed": 0.49}, "barrier_eV": {"r²SCAN": 0.69, "HSE06": 0.72, "DD-PBE0": 0.7, "HISS": 0.68, "HSE06, relaxed": 0.72}, "barrier's_range_across_methods": {"eV": 0.04, "percent_of_their_mean": 6}, "zero-point_change_eV": 0.1, "rates": {"100 °C": {"prefactor_THz": 0.0075, "log10_of_the_rate_per_second": {"r²SCAN": 0.6, "HSE06": 0.2, "DD-PBE0": 0.5, "HISS": 0.7, "HSE06, relaxed": 0.1}, "range_in_decades": 0.6, "H's_rate_over_D's": 1.0}, "250 °C": {"prefactor_THz": 0.01, "log10_of_the_rate_per_second": {"r²SCAN": 3.4, "HSE06": 3.1, "DD-PBE0": 3.3, "HISS": 3.5, "HSE06, relaxed": 3.1}, "range_in_decades": 0.4, "H's_rate_over_D's": 1.2}, "400 °C": {"prefactor_THz": 0.012, "log10_of_the_rate_per_second": {"r²SCAN": 4.9, "HSE06": 4.7, "DD-PBE0": 4.9, "HISS": 5.0, "HSE06, relaxed": 4.7}, "range_in_decades": 0.3, "H's_rate_over_D's": 1.3}}}], "notes": ["It also shifts to and from a neighbouring place, over less than 0.2 eV and with too low a barrier back to count as a hop."]}], "note_on_the_runs": "A run of rough relaxations has up to four, with the time of all and the steps of the longest.", "run_times": ["rough r²SCAN relaxations of a search, in our DFT code, 27 runs (170 atoms): 83 to 961 s each on 8 vCPUs (AMD EPYC, Intel Xeon).", "rough r²SCAN bands, with their saddles and descents, in our DFT code, 66 runs (170 atoms): 107 to 4,632 s each on 8 vCPUs (AMD EPYC, Intel Xeon).", "r²SCAN saddle search and single point, in our DFT code, 3 runs (170 atoms): 361 to 409 s each on 8 vCPUs (AMD EPYC).", "single points in HSE06, DD-PBE0, HISS, with the search for lower states, in our DFT code, 6 runs (170 atoms): 38 to 61 s each on one H200.", "HSE06 saddle search and single point, in our DFT code, 3 runs (170 atoms): 37 to 41 s each on one H200.", "r²SCAN relaxation and single point, in our DFT code, 3 runs (170 atoms): 178 to 324 s each on 8 vCPUs (AMD EPYC).", "HSE06 relaxation and single point, in our DFT code, 3 runs (170 atoms): 25 to 37 s each on one H200.", "the whole cell's rough r²SCAN force constants, by finite differences, in our DFT code, 4 runs (170 atoms): 191 to 213 s each on one H200."]}